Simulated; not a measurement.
{"material": "P4₂/mnm TiO₂(100) on Pmn2₁ AgCu₂PS₄(010)", "family": "junctions of semiconductors and insulators", "design": {"substrate": "AgCu2PS4", "film": "TiO2", "fit": 1}, "method": "One abrupt interface between two stoichiometric slabs in vacuum, at 0 K, with the film strained to the substrate. Indices are on the axes of each space group's standard setting. Each crystal was relaxed beforehand in r²SCAN+rVV10 in VASP. The learned potential PET-MAD ranked its faces and endings, and with D3 chose the arrangement, and but for magnetic metals and some other magnets set the film's thinning and inner displacements and each slab's far face, which DFT holds as they are. r²SCAN+rVV10 in our DFT code (PAW, 480 eV, dipole correction) relaxed up to 6 Å on each side of the interface, and the same atoms of each slab alone, for up to three pairs of endings. The values are those of the pair with the highest work of separation less the cost of its two cuts, which is the potential's less what the bare slabs gain in DFT. Band edges are those of the unstrained bulk crystals in HSE06, plus any spin–orbit shift from r²SCAN in VASP, lined up by the atoms' potentials in each slab's middle, and followed to the interface along any field there.", "check_against_measurements": {"summary": "The valence offsets were compared with published measurements on 103 pairs, whatever face was measured, and the conduction offsets on 40, many of them derived from measured gaps. They were 0.91 and 0.93 eV off (root mean square). Half of the valence offsets were within 0.38 eV, but 19 missed by over 1 eV, and the worst by 3.9 eV. Sorted afterwards, those with a face that is said to be made neutral by a partly filled plane, or with a warning of a field, did no better than predicting no change, and those with a gap of over 6 eV were about 1.2 eV off. The work and the dipole are unchecked. About a fifth of the library was added after this comparison: most of its magnets, ordered alloys and semimetals, every crystal of over 24 atoms, and those with Pr, Nd or a noble gas.", "properties": {"valence offset": {"bar": "missed, with a mean error in a change of 0.92 eV, against a bar of 0.35 and 1.76 for predicting no change", "least_change_taken_as_resolved": "0.95 eV"}, "conduction offset": {"bar": "missed, with a mean error in a change of 0.70 eV, against a bar of 0.35 and 1.42 for predicting no change", "least_change_taken_as_resolved": "0.95 eV"}}}, "warnings": ["Nothing tests how far the two crystals would react in time, or whether this interface could be grown. Other faces, endings or oxygen contents can give very different values."], "caution": "Some of these results are doubtful; see the notes after them.", "substrate": {"formula": "AgCu2PS4", "space_group": "Pmn2_1", "lattice_lengths_A": [7.581, 6.244, 6.148], "face": "(010)", "cells_in_the_ending": 1, "outer_planes_before_relaxing": "Cu₂S₂, PS at 0.8 Å, AgS at 1.2 Å, AgS at 3.0 Å", "on_the_relaxed_bare_face": "each element's outermost atom lies at a depth of 0.0 Å for S, 0.8 Å for Cu, 0.9 Å for P and 1.2 Å for Ag", "hse06_gap_eV": 2.49, "r2scan_rvv10_gap_without_spin_orbit_coupling_eV": 1.58, "spin_orbit_coupling_included": true, "bare_ionisation_energy_eV": 5.96, "bare_electron_affinity_eV": 3.46}, "film": {"formula": "TiO2", "space_group": "P4_2/mnm", "lattice_lengths_A": [4.587, 4.587, 2.957], "face": "(100)", "cells_in_the_ending": 1, "outer_planes_before_relaxing": "O, Ti at 0.9 Å, O at 1.8 Å, O at 2.3 Å", "on_the_relaxed_bare_face": "each element's outermost atom lies at a depth of 0.0 Å for O and 1.0 Å for Ti", "note": "The lattice lengths are the unstrained crystal's, and the bare levels the strained film's.", "hse06_gap_eV": 3.37, "r2scan_rvv10_gap_without_spin_orbit_coupling_eV": 2.21, "spin_orbit_coupling_included": false, "bare_ionisation_energy_eV": 8.51, "bare_electron_affinity_eV": 5.13}, "fit": "7 cells of TiO₂(100) on 2 of AgCu₂PS₄(010), with [021] along [101], in 93.2 Å² and 264 atoms; the film is strained by +1.9% and −3.7% in the plane and +0.6% along its normal", "values": {"valence_offset_eV": -2.27, "conduction_offset_eV": -1.38, "work_of_separation_J_per_m2": 0.23, "shortest_distance_across_A": 2.14, "interface_dipole_eV": 0.28, "alignment": "staggered (type II), with the lower conduction edge in TiO₂ and the higher valence edge in AgCu₂PS₄"}, "standard_errors": {"valence_offset_eV": 0.2, "conduction_offset_eV": 0.2, "interface_dipole_eV": 0.2}, "definitions": {"valence_offset_eV": "The film's valence edge less the substrate's.", "conduction_offset_eV": "The film's conduction edge less the substrate's.", "work_of_separation_J_per_m2": "The energy to part the interface into two relaxed slabs, with the film still strained.", "shortest_distance_across_A": "The shortest distance between an atom of the substrate and one of the film.", "interface_dipole_eV": "How far joining raises the film's levels against the substrate's, from where a common vacuum level puts them.", "standard_errors": "Rough allowances for tied endings, a field in a slab, charge in r²SCAN's bands or a semimetal's gap on the k-mesh. They aren't statistical, and leave out the method's own error."}, "search": ["the learned potential PET-MAD, with D3's dispersion, relaxed 32 placings, and has a work of separation of 0.34 J/m² for this one", "AgCu₂PS₄ ends, before relaxing and in one cell of its face, in Cu₂S₂, PS at 0.8 Å, AgS at 1.2 Å, AgS at 3.0 Å", "TiO₂ ends, before relaxing and in one cell of its face, in O, Ti at 0.9 Å, O at 1.8 Å, O at 2.3 Å"], "other_endings": [], "bonding": "shortest distance across 2.14 Å (O–Cu, the film's atom first); contacts within 1.17 times their covalent radii and 0.7 Å of both atoms' shortest: O–Cu 1.1 per nm² at 2.14 Å", "structure": {"cell_A": [[6.148, 7.581, 0.0], [-6.148, 7.581, 0.0], [0.0, 0.0, 50.4]], "symbols": "S S Cu Cu S P Ag S S Ag P S Cu Cu S S S S Cu Cu S P Ag S S Ag P S Cu Cu S S S S Cu Cu S P Ag S S Ag P S Cu Cu S S S S Cu Cu S P Ag S S Ag P S Cu Cu S S S S Cu Cu S P Ag S S Ag P S Cu Cu S S S S Cu Cu S P Ag S S Ag P S Cu Cu S S O Ti O O Ti O O Ti O O Ti O O Ti O O Ti O O Ti O O Ti O O Ti O O Ti O O Ti O O Ti O O Ti O O Ti O O Ti O O Ti O O Ti O O Ti O O Ti O O Ti O O Ti O O Ti O O Ti O O Ti O O Ti O O Ti O O Ti O O Ti O O Ti O O Ti O O Ti O O Ti O O Ti O O Ti O O Ti O O Ti O O Ti O O Ti O O Ti O O Ti O O Ti O O Ti O O Ti O O Ti O O Ti O O Ti O O Ti O O Ti O O Ti O O Ti O O Ti O O Ti O O Ti O O Ti O O Ti O O Ti O", "substrate_atoms": 96, "positions_from_the_learned_potential_A": [[-0.81, 9.71, 6.64], [-0.81, 13.06, 6.65], [-2.88, 9.57, 7.43], [3.26, 5.6, 7.44], [2.01, 3.8, 7.14], [-0.05, 11.38, 7.54], [6.08, 7.6, 7.88], [-3.68, 7.59, 8.06], [-0.53, 11.37, 9.6], [3.07, 3.79, 9.61], [-3.1, 7.58, 10.05], [-1.04, 7.58, 10.25], [0.01, 1.93, 10.78], [0.01, 5.64, 10.78], [-3.87, 9.28, 10.95], [2.28, 5.89, 10.95], [-0.79, 9.7, 12.94], [-0.79, 13.05, 12.94], [-3.04, 9.46, 13.09], [3.1, 5.71, 13.09], [2.03, 3.79, 13.68], [-0.02, 11.37, 13.89], [-6.14, 7.58, 14.13], [-3.64, 7.58, 14.23], [-0.56, 11.37, 15.89], [-3.06, 11.37, 15.99], [-3.1, 7.58, 16.24], [-1.04, 7.58, 16.44], [0.03, 1.92, 17.04], [0.03, 5.67, 17.04], [-3.86, 9.26, 17.18], [2.29, 5.91, 17.18], [-0.79, 9.66, 19.17], [-0.79, 13.07, 19.17], [-3.06, 9.48, 19.31], [3.11, 5.65, 19.29], [2.1, 3.79, 20.03], [-0.04, 11.36, 20.07], [-6.07, 7.61, 20.44], [-3.54, 7.62, 20.48], [-0.64, 11.33, 22.06], [2.98, 3.87, 22.52], [-3.12, 7.55, 22.56], [-1.06, 7.5, 22.96], [0.2, 1.82, 22.74], [0.12, 5.65, 23.56], [-3.88, 9.19, 23.52], [2.36, 6.08, 23.57], [-0.81, 2.13, 6.64], [-0.81, 5.48, 6.65], [3.26, 9.57, 7.43], [-2.89, 5.6, 7.44], [2.01, 11.38, 7.14], [-0.05, 3.8, 7.54], [-0.06, 7.6, 7.88], [2.46, 7.59, 8.06], [-0.53, 3.79, 9.6], [-3.07, 3.79, 9.61], [3.05, 7.58, 10.05], [5.11, 7.58, 10.25], [0.01, 9.52, 10.78], [0.01, 13.23, 10.78], [2.28, 9.28, 10.95], [-3.87, 5.89, 10.95], [-0.79, 2.12, 12.94], [-0.79, 5.47, 12.94], [3.1, 9.46, 13.09], [-3.04, 5.71, 13.09], [2.03, 11.37, 13.68], [-0.02, 3.79, 13.89], [0.01, 7.58, 14.13], [2.51, 7.58, 14.23], [-0.56, 3.79, 15.89], [-3.06, 3.79, 15.99], [3.05, 7.58, 16.24], [5.11, 7.58, 16.44], [0.03, 9.5, 17.04], [0.03, 13.25, 17.04], [2.29, 9.26, 17.18], [-3.86, 5.91, 17.18], [-0.76, 2.15, 19.21], [-0.76, 5.49, 19.21], [3.12, 9.44, 19.35], [-3.04, 5.71, 19.37], [2.0, 11.36, 19.74], [0.04, 3.83, 20.17], [-0.01, 7.55, 20.57], [2.53, 7.52, 20.38], [-0.49, 3.86, 22.18], [-2.95, 3.84, 21.97], [3.02, 7.63, 22.42], [5.09, 7.61, 22.79], [0.13, 9.34, 22.69], [0.11, 13.35, 22.59], [2.3, 9.37, 23.13], [-3.94, 5.79, 23.22], [0.18, 2.61, 43.76], [-4.83, 9.21, 42.74], [-0.45, 1.06, 41.94], [1.79, 2.79, 41.39], [0.86, 4.29, 40.5], [-5.42, 7.76, 39.57], [0.29, 2.88, 39.11], [-4.86, 9.13, 38.17], [-0.36, 1.28, 37.23], [1.83, 2.9, 36.8], [0.85, 4.26, 35.86], [-5.4, 7.78, 34.92], [0.31, 2.91, 34.5], [-4.86, 9.13, 33.55], [-0.36, 1.28, 32.61], [1.83, 2.9, 32.19], [0.85, 4.26, 31.25], [-5.42, 7.75, 30.3], [0.29, 2.87, 29.85], [-4.85, 9.14, 28.95], [-0.41, 1.15, 28.04], [1.73, 2.67, 27.48], [0.86, 4.25, 26.69], [-5.52, 7.49, 25.65], [4.58, 5.86, 43.76], [-0.44, 12.45, 42.74], [-2.21, 11.89, 41.94], [0.03, 13.62, 41.39], [5.26, 7.54, 40.5], [-1.03, 11.01, 39.57], [4.68, 6.13, 39.11], [-0.46, 12.38, 38.17], [-2.12, 12.11, 37.23], [0.08, 13.73, 36.8], [5.24, 7.51, 35.86], [-1.01, 11.03, 34.92], [4.7, 6.16, 34.5], [-0.46, 12.38, 33.55], [-2.12, 12.11, 32.61], [0.08, 13.73, 32.19], [5.24, 7.51, 31.25], [-1.02, 11.0, 30.3], [4.67, 6.13, 29.82], [-0.46, 12.4, 28.9], [-2.17, 11.98, 27.97], [-0.0, 13.51, 27.46], [5.26, 7.58, 26.69], [-1.16, 10.65, 25.59], [-3.33, 9.11, 43.76], [-2.19, 8.12, 42.74], [-3.96, 7.56, 41.94], [-1.73, 9.29, 41.39], [-2.65, 10.79, 40.5], [-2.78, 6.67, 39.57], [-3.22, 9.38, 39.11], [-2.22, 8.05, 38.17], [-3.87, 7.78, 37.23], [-1.68, 9.4, 36.8], [-2.66, 10.76, 35.86], [-2.77, 6.7, 34.92], [-3.21, 9.41, 34.5], [-2.22, 8.05, 33.55], [-3.87, 7.78, 32.61], [-1.68, 9.4, 32.19], [-2.66, 10.76, 31.25], [-2.78, 6.67, 30.3], [-3.22, 9.37, 29.85], [-2.22, 8.05, 28.93], [-3.94, 7.65, 28.05], [-1.79, 9.17, 27.48], [-2.64, 10.77, 26.65], [-2.79, 6.56, 25.76], [1.06, 12.36, 43.76], [2.2, 11.37, 42.74], [0.43, 10.81, 41.94], [-3.48, 4.96, 41.39], [-4.41, 6.45, 40.5], [1.61, 9.92, 39.57], [1.17, 12.63, 39.11], [2.17, 11.3, 38.17], [0.52, 11.03, 37.23], [-3.44, 5.07, 36.8], [-4.42, 6.43, 35.86], [1.62, 9.95, 34.92], [1.18, 12.66, 34.5], [2.17, 11.3, 33.55], [0.52, 11.03, 32.61], [-3.44, 5.07, 32.19], [-4.42, 6.43, 31.25], [1.61, 9.93, 30.29], [1.18, 12.64, 29.82], [2.17, 11.31, 28.92], [0.45, 10.9, 28.03], [-3.51, 4.82, 27.39], [-4.38, 6.51, 26.68], [1.52, 9.78, 25.75], [-0.69, 8.03, 43.76], [0.44, 7.04, 42.74], [-1.33, 6.48, 41.94], [0.91, 8.21, 41.39], [-0.01, 9.7, 40.5], [-0.15, 5.59, 39.57], [-0.59, 8.3, 39.11], [0.41, 6.97, 38.17], [-1.24, 6.7, 37.23], [0.96, 8.32, 36.8], [-0.03, 9.68, 35.86], [-0.13, 5.61, 34.92], [-0.57, 8.32, 34.5], [0.41, 6.97, 33.55], [-1.24, 6.7, 32.61], [0.96, 8.32, 32.19], [-0.03, 9.68, 31.25], [-0.14, 5.59, 30.29], [-0.57, 8.29, 29.82], [0.42, 6.97, 28.91], [-1.28, 6.55, 28.03], [0.85, 8.07, 27.41], [-0.01, 9.72, 26.71], [-0.32, 5.15, 25.51], [-2.45, 3.69, 43.76], [-1.32, 2.71, 42.74], [3.06, 9.73, 41.94], [-0.85, 3.87, 41.39], [-1.77, 5.37, 40.5], [4.24, 8.84, 39.57], [-2.34, 3.96, 39.11], [-1.34, 2.64, 38.17], [3.15, 9.95, 37.23], [-0.8, 3.98, 36.8], [-1.78, 5.34, 35.86], [4.26, 8.86, 34.92], [-2.33, 3.99, 34.5], [-1.34, 2.64, 33.55], [3.15, 9.95, 32.61], [-0.8, 3.98, 32.19], [-1.78, 5.34, 31.25], [4.24, 8.84, 30.31], [-2.35, 3.98, 29.83], [-1.34, 2.65, 28.94], [3.1, 9.81, 28.05], [-0.88, 3.76, 27.49], [-1.78, 5.4, 26.69], [4.16, 8.63, 25.68], [1.94, 6.94, 43.76], [3.08, 5.96, 42.74], [1.31, 5.39, 41.94], [3.54, 7.12, 41.39], [2.62, 8.62, 40.5], [2.49, 4.51, 39.57], [2.05, 7.21, 39.11], [3.05, 5.88, 38.17], [1.4, 5.61, 37.23], [3.59, 7.23, 36.8], [2.61, 8.59, 35.86], [2.5, 4.53, 34.92], [2.06, 7.24, 34.5], [3.05, 5.88, 33.55], [1.4, 5.61, 32.61], [3.59, 7.23, 32.19], [2.61, 8.59, 31.25], [2.48, 4.5, 30.28], [2.06, 7.21, 29.81], [3.05, 5.88, 28.89], [1.34, 5.48, 27.97], [3.5, 7.0, 27.43], [2.64, 8.67, 26.69], [2.32, 4.13, 25.6]], "relaxed_positions_A": [[-0.81, 9.71, 6.64], [-0.81, 13.06, 6.65], [-2.88, 9.57, 7.43], [3.26, 5.6, 7.44], [2.01, 3.8, 7.14], [-0.05, 11.38, 7.54], [6.08, 7.6, 7.88], [-3.68, 7.59, 8.06], [-0.53, 11.37, 9.6], [3.07, 3.79, 9.61], [-3.1, 7.58, 10.05], [-1.04, 7.58, 10.25], [0.01, 1.93, 10.78], [0.01, 5.64, 10.78], [-3.87, 9.28, 10.95], [2.28, 5.89, 10.95], [-0.79, 9.7, 12.94], [-0.79, 13.05, 12.94], [-3.04, 9.46, 13.09], [3.1, 5.71, 13.09], [2.03, 3.79, 13.68], [-0.02, 11.37, 13.89], [-6.14, 7.58, 14.13], [-3.64, 7.58, 14.23], [-0.56, 11.37, 15.89], [-3.06, 11.37, 15.99], [-3.1, 7.58, 16.24], [-1.04, 7.58, 16.44], [0.03, 1.92, 17.04], [0.03, 5.67, 17.04], [-3.86, 9.26, 17.18], [2.29, 5.91, 17.18], [-0.78, 9.65, 19.17], [-0.78, 13.07, 19.18], [-3.04, 9.47, 19.31], [3.13, 5.64, 19.3], [2.08, 3.78, 20.02], [-0.04, 11.35, 20.08], [-6.1, 7.6, 20.45], [-3.57, 7.61, 20.5], [-0.67, 11.32, 22.06], [2.96, 3.89, 22.47], [-3.15, 7.55, 22.57], [-1.07, 7.49, 22.95], [0.21, 1.81, 22.76], [0.13, 5.65, 23.47], [-3.86, 9.22, 23.52], [2.34, 6.08, 23.58], [-0.81, 2.13, 6.64], [-0.81, 5.48, 6.65], [3.26, 9.57, 7.43], [-2.89, 5.6, 7.44], [2.01, 11.38, 7.14], [-0.05, 3.8, 7.54], [-0.06, 7.6, 7.88], [2.46, 7.59, 8.06], [-0.53, 3.79, 9.6], [-3.07, 3.79, 9.61], [3.05, 7.58, 10.05], [5.11, 7.58, 10.25], [0.01, 9.52, 10.78], [0.01, 13.23, 10.78], [2.28, 9.28, 10.95], [-3.87, 5.89, 10.95], [-0.79, 2.12, 12.94], [-0.79, 5.47, 12.94], [3.1, 9.46, 13.09], [-3.04, 5.71, 13.09], [2.03, 11.37, 13.68], [-0.02, 3.79, 13.89], [0.01, 7.58, 14.13], [2.51, 7.58, 14.23], [-0.56, 3.79, 15.89], [-3.06, 3.79, 15.99], [3.05, 7.58, 16.24], [5.11, 7.58, 16.44], [0.03, 9.5, 17.04], [0.03, 13.25, 17.04], [2.29, 9.26, 17.18], [-3.86, 5.91, 17.18], [-0.77, 2.13, 19.21], [-0.76, 5.48, 19.21], [3.12, 9.42, 19.34], [-3.04, 5.72, 19.36], [2.01, 11.36, 19.77], [0.02, 3.82, 20.16], [-0.03, 7.54, 20.56], [2.51, 7.51, 20.39], [-0.52, 3.84, 22.18], [-2.98, 3.87, 22.01], [3.0, 7.63, 22.42], [5.07, 7.61, 22.8], [0.1, 9.32, 22.69], [0.07, 13.35, 22.61], [2.27, 9.37, 23.14], [-3.98, 5.8, 23.27], [0.18, 2.6, 43.76], [-4.83, 9.2, 42.73], [-0.46, 1.06, 41.94], [1.78, 2.78, 41.39], [0.86, 4.28, 40.5], [-5.42, 7.75, 39.56], [0.29, 2.87, 39.1], [-4.86, 9.13, 38.17], [-0.36, 1.28, 37.22], [1.83, 2.9, 36.8], [0.85, 4.26, 35.86], [-5.41, 7.77, 34.92], [0.3, 2.9, 34.49], [-4.86, 9.13, 33.55], [-0.36, 1.28, 32.61], [1.83, 2.9, 32.18], [0.85, 4.26, 31.25], [-5.42, 7.76, 30.32], [0.29, 2.89, 29.87], [-4.86, 9.14, 28.94], [-0.42, 1.15, 28.06], [1.73, 2.68, 27.49], [0.85, 4.26, 26.68], [-5.52, 7.51, 25.67], [4.57, 5.85, 43.76], [-0.44, 12.45, 42.73], [-2.21, 11.89, 41.94], [0.03, 13.62, 41.39], [5.25, 7.53, 40.5], [-1.03, 11.0, 39.56], [4.68, 6.12, 39.1], [-0.47, 12.38, 38.17], [-2.12, 12.11, 37.22], [0.07, 13.73, 36.8], [5.24, 7.5, 35.86], [-1.02, 11.02, 34.92], [4.69, 6.15, 34.49], [-0.47, 12.38, 33.55], [-2.12, 12.11, 32.61], [0.07, 13.73, 32.18], [5.24, 7.5, 31.25], [-1.02, 11.01, 30.32], [4.68, 6.14, 29.83], [-0.47, 12.41, 28.9], [-2.17, 11.98, 27.99], [-0.0, 13.52, 27.47], [5.27, 7.59, 26.69], [-1.16, 10.67, 25.61], [-3.33, 9.1, 43.76], [-2.2, 8.12, 42.73], [-3.97, 7.55, 41.94], [-1.73, 9.28, 41.39], [-2.65, 10.78, 40.5], [-2.79, 6.67, 39.56], [-3.23, 9.37, 39.1], [-2.23, 8.04, 38.17], [-3.88, 7.78, 37.22], [-1.68, 9.39, 36.8], [-2.67, 10.75, 35.86], [-2.77, 6.69, 34.92], [-3.21, 9.4, 34.49], [-2.23, 8.04, 33.55], [-3.88, 7.78, 32.61], [-1.68, 9.39, 32.18], [-2.67, 10.75, 31.25], [-2.78, 6.68, 30.32], [-3.21, 9.38, 29.86], [-2.22, 8.06, 28.93], [-3.94, 7.64, 28.07], [-1.79, 9.17, 27.48], [-2.65, 10.77, 26.65], [-2.77, 6.61, 25.79], [1.06, 12.35, 43.76], [2.19, 11.37, 42.73], [0.42, 10.8, 41.94], [-3.49, 4.95, 41.39], [-4.41, 6.45, 40.5], [1.6, 9.92, 39.56], [1.16, 12.62, 39.1], [2.17, 11.29, 38.17], [0.51, 11.02, 37.22], [-3.44, 5.06, 36.8], [-4.42, 6.42, 35.86], [1.62, 9.94, 34.92], [1.18, 12.65, 34.49], [2.17, 11.29, 33.55], [0.51, 11.02, 32.61], [-3.44, 5.06, 32.18], [-4.42, 6.42, 31.25], [1.62, 9.94, 30.31], [1.18, 12.65, 29.82], [2.16, 11.32, 28.91], [0.45, 10.9, 28.05], [-3.52, 4.83, 27.38], [-4.38, 6.52, 26.67], [1.53, 9.79, 25.76], [-0.7, 8.02, 43.76], [0.44, 7.03, 42.73], [-1.33, 6.47, 41.94], [0.9, 8.2, 41.39], [-0.02, 9.7, 40.5], [-0.15, 5.58, 39.56], [-0.59, 8.29, 39.1], [0.41, 6.96, 38.17], [-1.24, 6.69, 37.22], [0.95, 8.31, 36.8], [-0.03, 9.67, 35.86], [-0.14, 5.61, 34.92], [-0.58, 8.32, 34.49], [0.41, 6.96, 33.55], [-1.24, 6.69, 32.61], [0.95, 8.31, 32.18], [-0.03, 9.67, 31.25], [-0.14, 5.6, 30.31], [-0.57, 8.31, 29.83], [0.42, 6.97, 28.9], [-1.28, 6.54, 28.05], [0.85, 8.08, 27.42], [-0.01, 9.73, 26.7], [-0.32, 5.16, 25.51], [-2.45, 3.69, 43.76], [-1.32, 2.7, 42.73], [3.06, 9.72, 41.94], [-0.85, 3.87, 41.39], [-1.78, 5.37, 40.5], [4.24, 8.83, 39.56], [-2.35, 3.96, 39.1], [-1.35, 2.63, 38.17], [3.15, 9.94, 37.22], [-0.81, 3.98, 36.8], [-1.79, 5.34, 35.86], [4.25, 8.86, 34.92], [-2.33, 3.99, 34.49], [-1.35, 2.63, 33.55], [3.15, 9.94, 32.61], [-0.81, 3.98, 32.18], [-1.79, 5.34, 31.25], [4.25, 8.85, 30.33], [-2.35, 3.99, 29.83], [-1.34, 2.65, 28.93], [3.1, 9.81, 28.07], [-0.88, 3.76, 27.5], [-1.77, 5.41, 26.68], [4.16, 8.65, 25.7], [1.94, 6.94, 43.76], [3.07, 5.95, 42.73], [1.3, 5.39, 41.94], [3.54, 7.12, 41.39], [2.62, 8.61, 40.5], [2.48, 4.5, 39.56], [2.04, 7.21, 39.1], [3.04, 5.88, 38.17], [1.39, 5.61, 37.22], [3.59, 7.23, 36.8], [2.6, 8.59, 35.86], [2.5, 4.52, 34.92], [2.06, 7.24, 34.49], [3.04, 5.88, 33.55], [1.39, 5.61, 32.61], [3.59, 7.23, 32.18], [2.6, 8.59, 31.25], [2.49, 4.51, 30.3], [2.06, 7.22, 29.82], [3.05, 5.88, 28.89], [1.34, 5.48, 27.98], [3.5, 7.01, 27.45], [2.63, 8.67, 26.69], [2.32, 4.12, 25.6]], "largest_force_eV_per_A": 0.052}, "notes_on_the_results": {"warnings": ["In the slab of TiO₂, the elements' potentials have shifted from the bulk's by amounts that differ by 0.27 eV, and their mean places its edges.", "In r²SCAN's narrower gaps the two crystals' bands overlap, so charge that passes between them may make the offsets too small."]}, "run_times": ["structure search with the learned potential PET-MAD and D3 (264 atoms): 485 s on 16 vCPUs (AMD EPYC).", "r²SCAN+rVV10 potentials and edges of a bulk crystal in our DFT code, 2 runs (6 to 16 atoms): 4 to 9 s each on 16 vCPUs (AMD EPYC).", "HSE06 band edges of a bulk crystal in our DFT code, 2 runs (6 to 16 atoms): 6 to 15 s each on 16 vCPUs (AMD EPYC).", "r²SCAN+rVV10 relaxation of a slab in our DFT code, 3 runs (96 to 264 atoms): 52 to 1,255 s each on 16 vCPUs (AMD EPYC, Intel Xeon).", "r²SCAN+rVV10 single point of a slab in our DFT code, 3 runs (96 to 264 atoms): 55 to 423 s each on 16 vCPUs (AMD EPYC, Intel Xeon)."]}